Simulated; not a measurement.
{"formula": "Ti4Rh2N", "space_group": "Fd-3m", "property": "orbital make-up of the electronic states", "method": {"name": "r²SCAN, with Löwdin's projections of the states", "program": "our DFT code", "known_error": "In our tests on 61 crystals, our DFT code and VASP agreed within 0.05 eV on a centre and 1 point on a share nine times in ten, but another choice of orbitals often changes a share by 10 to 60% of itself, and typically moves a centre by 0.1 eV, or by 0.3 for an early metal's d and 0.7 for a metal's p."}, "notes": ["Our DFT code projects the states on free atoms' orbitals, made orthogonal by Löwdin's method, and our own script averages over energy, so counts and shares are approximate.", "A shell's centre is the mean energy of the middle 80% of its filled states, over all its element's atoms, and its marks are the means around their 10% and 90% points. Its count includes its share of the bonds, so a formally empty shell has one too.", "What a shell has below the lowest energy that is counted, as in the 2s bands of N, O and F, is left out, so its count can be short.", "Energies are from the Fermi level, and states are counted down to −12 eV. A shell may have gaps between its marks, so its centre is a mean and needn't be a level. Weight in a distant band can pull a mark far out, and the centre too.", "Densities of states are of both spins, and are converged to about 5%, except beside narrow peaks and in dips. Those at the Fermi level are averaged over about 0.1 eV, so beside a steep edge they take in its tail.", "The rest of the states lies in shells that aren't named, such as most elements' outer s, or in no orbital, as between the atoms. Most metals' empty p shells aren't projected on, so their neighbours' counts and shares take in part of that weight."], "values": {"filled_shells": {"Ti 3d": {"electrons_per_atom": 2.7, "centre_eV": -2.28, "lower_mark_eV": -5.0, "upper_mark_eV": -0.3}, "Rh 4d": {"electrons_per_atom": 8.3, "centre_eV": -3.25, "lower_mark_eV": -4.5, "upper_mark_eV": -1.8}, "N 2p": {"electrons_per_atom": 4.2, "centre_eV": -5.0, "lower_mark_eV": -6.1, "upper_mark_eV": -2.9}}, "states_at_the_fermi_level_per_eV_per_atom": 1.03, "mean_states_per_eV_per_atom_in_ranges_from_the_fermi_level": {"−1.5 to 0 eV": 0.62, "−0.3 to 0 eV": 0.84, "0 to 0.3 eV": 0.88, "0 to 1.5 eV": 0.92}, "shares_at_the_fermi_level_percent": {"Ti 3d": 71, "Rh 4d": 16, "N 2p": 1, "the rest": 12}, "states_at_the_fermi_level_per_eV_per_atom_of_its_element": {"Ti 3d": 1.28, "Rh 4d": 0.6, "N 2p": 0.053}}, "structure": {"origin_choice": 2, "cell": {"a": 11.552}, "sites": [["Ti", "16c", 0, 0, 0], ["Ti", "48f", 0.4439, 0.125, 0.125], ["Rh", "32e", 0.214, 0.214, 0.214], ["N", "16d", 0.5, 0.5, 0.5]], "relaxed_in": "r²SCAN", "starting_structure": "a guess, made by putting other elements into another crystal's structure, and relaxing or resizing it with learned potentials"}, "ground_state": {"method": "r²SCAN", "program": "our DFT code", "energy_above_hull_meV_per_atom": 10, "magnetic_order": "none"}, "notes_on_the_results": {"notes": ["Within 1.5 eV of the Fermi level the density of states, per eV and atom and averaged over about 0.1 eV, is highest (1.63) at +0.70 eV. It stays above half of that from +0.48 to +1.03 eV. Within 1.5 eV of the Fermi level it is lowest (0.31) at +0.35 eV."]}, "run_times": {"this_property": ["Our DFT code, r²SCAN single point with density of states (28 atoms, 6×6×6 k-mesh, 10×10×10 k-mesh for the density of states): 52 s on 16 vCPUs (Intel Xeon)."]}}